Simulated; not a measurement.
{"property": "how strain changes a point defect's energies", "host": "monoclinic HfO2", "formula": "HfO2", "defect": "Lu on a site of Hf paired with an interstitial Cu", "symbol": "Lu_Hf–Cu_i", "method": "Plane-wave PAW DFT, in a supercell of 144 sites with one k-point away from Γ, Gaussian smearing of 0.01 eV and no symmetry, at 0 K and without vibrations, dispersion or spin–orbit coupling. Each charge starts from its own lowest site, structure and spin, which a search of many sites, rebonded shapes and random moves had found in r²SCAN and HSE06, without strain and with an older build. HSE06 relaxed the atoms to 0.005 eV/Å without strain, and to 0.01 at each strain of the series. DD-r²SCAN and r²SCAN each moved the atoms again, without strain. Each method has its own lattice and elastic constants, and its cutoff's middle is 510 eV in HSE06, 570 eV in DD-r²SCAN and 570 eV in r²SCAN. DD-r²SCAN is a dielectric-dependent global hybrid on r²SCAN, whose 22.0% of exact exchange is the inverse of r²SCAN's optical permittivity. Each relaxed cell was searched for lower electronic states, with an open shell's net spin held. A strained one starts from the unstrained structure and magnetic order, so another form may come lower under strain. Dipoles come from the stress less the perfect supercell's, averaged over the defect's own symmetry. Charged formation energies have Kumagai and Oba's correction, with r²SCAN's static permittivity and its slope in the strain. Their dipoles take the band edge's own slope, in place of the program's estimated offset.", "known_error": "Against measurements, and as a share of their mean size, HSE06 missed the volumes of 12 dopants in Si, Ge, GaAs and diamond by 20% on average, the pressure shifts of 16 levels in Si, Ge, GaAs and InP by 19%, and the traceless dipoles of 6 defects in Si and diamond by 26%, with every clear sign right. Most of those levels' shifts are largely the band's own. No other host was checked, and so no oxide or nitride.", "definitions": "Strain and stress are positive in tension. The conventional cell's a lies along x and its b in the plane of x and y, and tensors are listed as xx, yy, zz, yz, xz and xy. The elastic dipole is minus the formation energy's slope in the strain, with the atoms' chemical potentials fixed. The relaxation volume is that energy's slope in the pressure, where 1 Å³ is 6.24 meV/GPa. It's the crystal's change of volume at a fixed number of sites. An atom's listed neighbours are only its nearest, and may leave out bonds that are over about a tenth longer. A charged defect's values depend on where its electrons go, and have the Fermi level tied to the valence band's top unless they name the conduction band. Where a strain splits either edge, dipoles and slopes take its mean, while the series takes the highest valence state and the lowest conduction one. Under biaxial strain the crystal is a film on the named plane with a free face, and under uniaxial stress a bar along the named direction with free sides, both by linear elasticity. The values hold only for the printed form and its copies under the host's symmetry. Any form on an unlike site or along an unlike bond wasn't strained, though it can lie close in energy and have slopes of the other sign.", "notes": ["By the search it can also take the charge -2, at which it wasn't strained.", "All the methods share a supercell and k-point that needn't have the host's symmetry. Where an unpaired electron has nearly equal orbitals to choose from, that can pick one or turn the dipole."], "host_crystal": {"space_group": "P2_1/c", "a_b_c_Å": {"HSE06": [5.127, 5.174, 5.302], "DD-r²SCAN": [5.102, 5.164, 5.274], "r²SCAN": [5.113, 5.182, 5.295]}, "β_in_HSE06_degrees": 99.6, "volume_per_atom_Å3": {"HSE06": 11.56, "DD-r²SCAN": 11.42, "r²SCAN": 11.53}, "bulk_modulus_GPa": {"HSE06": 209, "DD-r²SCAN": 202, "r²SCAN": 195}, "elastic_constants_in_HSE06_GPa": {"C11": 358, "C12": 180, "C13": 107, "C15": 45, "C22": 421, "C23": 174, "C25": -9, "C33": 305, "C35": 2, "C44": 97, "C46": -11, "C55": 101, "C66": 141}, "band_gap_eV": {"HSE06": 5.72, "DD-r²SCAN": 6.59, "r²SCAN": 4.59}, "gap_under_pressure_meV_per_GPa": {"HSE06": 0.4, "DD-r²SCAN": 7.8, "r²SCAN": 5.4}, "dipole_to_add_per_unit_charge_for_the_conduction_band_in_HSE06_eV": [0.9, 1.7, -2.1, 0.0, -2.7, 0.0]}, "states": [{"charge": 2, "net_spin_μB": 0, "structure_in_HSE06": {"point_group_within_0.1_Å": "1", "in_words": "One Lu has 7 O at 2.14 to 2.31 Å and 1 Cu at 3.02 Å, and lies on a site of Hf, which in the perfect crystal has 7 neighbours at a mean 2.15 Å. One Cu lies between the sites, with 4 O at 1.80 to 1.82 Å and 1 Hf at 2.58 Å. The host's other largest moves are Hf by 0.33 Å and Hf by 0.32 Å.", "nearest_atoms_Å": ["Lu -0.65 -1.26 -0.54", "Cu 0.64 1.24 0.56", "O 0.67 0.48 -1.08", "O 0.63 2.03 2.20", "O 1.10 2.81 -0.21", "O 0.20 -0.31 1.36", "O 1.20 -2.26 -0.18", "O -1.32 -2.70 -2.01", "O -1.76 -2.75 0.69", "O -1.70 -0.07 -2.19", "O -2.26 -0.02 0.56", "Hf 2.59 1.45 -1.12", "Hf -1.33 0.98 2.23"]}, "Bader_charges_and_volumes_in_HSE06": "Lu +2.25 e and 11.2 Å³; Cu +1.24 e and 8.1 Å³; the perfect host's Hf +2.77 e and 9.8 Å³; the perfect host's O -1.39 e and 12.5 Å³", "elastic_dipole_eV": {"HSE06": [16.3, 17.4, 13.2, -0.6, -3.9, 3.6], "DD-r²SCAN": [15.3, 17.6, 11.6, -0.4, -4.0, 3.9], "r²SCAN": [15.4, 16.9, 11.5, -0.4, -3.6, 3.5]}, "relaxation_volume_Å3": {"HSE06": 12.0, "DD-r²SCAN": 11.5, "r²SCAN": 11.8}, "relaxation_volume_with_the_Fermi_level_at_the_conduction_band_Å3": {"HSE06": 12.2, "DD-r²SCAN": 14.0, "r²SCAN": 13.5}, "slopes_of_the_formation_energy": {"meV_per_%_of_biaxial_strain": {"(0 0 1)": {"HSE06": -228, "DD-r²SCAN": -231, "r²SCAN": -225}}, "meV_per_%_of_strain_under_uniaxial_stress": {"[1 0 0]": {"HSE06": -98, "DD-r²SCAN": -95, "r²SCAN": -96}}}}, {"charge": 1, "net_spin_μB": 1, "structure_in_HSE06": {"point_group_within_0.04_Å": "1", "in_words": "One Cu lies between the sites, with 4 O at 1.90 to 1.92 Å and 2 Hf at 2.55 Å. One Lu has 7 O at 2.14 to 2.31 Å and 1 Cu at 2.98 Å, and lies on a site of Hf, which in the perfect crystal has 7 neighbours at a mean 2.15 Å. The largest moments, in μB, are 0.64 on Cu.", "nearest_atoms_Å": ["Cu 0.64 -1.24 0.54", "Lu -0.63 1.22 -0.56", "O 0.68 -0.47 -1.21", "O 0.65 -2.07 2.27", "O 1.15 -2.90 -0.26", "O 0.18 0.38 1.40", "O 1.21 2.26 -0.21", "O -1.30 2.69 -2.03", "O -1.74 2.75 0.68", "O -1.71 0.06 -2.21", "O -2.25 0.00 0.54", "Hf 2.55 -1.46 -1.14", "Hf -1.26 -0.98 2.22"]}, "Bader_charges_and_volumes_in_HSE06": "Cu +1.09 e and 8.7 Å³; Lu +2.24 e and 11.2 Å³", "elastic_dipole_eV": {"HSE06": [15.1, 15.9, 12.2, 0.5, -5.0, -4.2], "DD-r²SCAN": [14.7, 16.2, 11.7, 0.3, -5.2, -4.5], "r²SCAN": [14.7, 15.2, 11.3, 0.3, -4.7, -3.7]}, "relaxation_volume_Å3": {"HSE06": 11.3, "DD-r²SCAN": 11.5, "r²SCAN": 11.6}, "relaxation_volume_with_the_Fermi_level_at_the_conduction_band_Å3": {"HSE06": 11.4, "DD-r²SCAN": 12.8, "r²SCAN": 12.4}, "slopes_of_the_formation_energy": {"meV_per_%_of_biaxial_strain": {"(0 0 1)": {"HSE06": -216, "DD-r²SCAN": -212, "r²SCAN": -206}}, "meV_per_%_of_strain_under_uniaxial_stress": {"[1 0 0]": {"HSE06": -99, "DD-r²SCAN": -101, "r²SCAN": -100}}}}, {"charge": 0, "net_spin_μB": 0, "structure_in_HSE06": {"point_group_within_0.1_Å": "1", "in_words": "One Lu has 7 O at 2.19 to 2.30 Å and 1 Cu at 2.69 Å, and lies 0.16 Å from a site of Hf, which in the perfect crystal has 7 neighbours at a mean 2.15 Å. One Cu lies between the sites, with 3 O at 1.91 to 1.99 Å, 2 Hf at 2.60 to 2.69 Å and 1 Lu at 2.69 Å.", "nearest_atoms_Å": ["Lu -1.27 0.07 0.46", "Cu 1.26 -0.06 -0.44", "O 0.58 1.26 0.76", "O 2.85 -0.95 -1.25", "O 0.03 -1.59 -0.29", "O -2.81 -1.13 1.46", "O -1.83 1.58 -1.06", "O -2.31 1.66 1.65", "O -0.37 -0.62 2.37", "O -2.30 -1.03 -1.28", "Hf 2.27 0.53 -2.77", "Hf 1.78 -2.66 -0.01"]}, "Bader_charges_and_volumes_in_HSE06": "Lu +2.20 e and 10.9 Å³; Cu +0.62 e and 9.9 Å³", "elastic_dipole_eV": {"HSE06": [14.0, 16.9, 12.7, -1.4, -2.4, 0.9], "DD-r²SCAN": [14.0, 17.4, 12.5, -1.5, -2.7, 0.9], "r²SCAN": [13.3, 17.0, 11.9, -1.7, -2.2, 1.0]}, "relaxation_volume_Å3": {"HSE06": 10.9, "DD-r²SCAN": 11.1, "r²SCAN": 11.0}, "slopes_of_the_formation_energy": {"meV_per_%_of_biaxial_strain": {"(0 0 1)": {"HSE06": -201, "DD-r²SCAN": -202, "r²SCAN": -196}}, "meV_per_%_of_strain_under_uniaxial_stress": {"[1 0 0]": {"HSE06": -70, "DD-r²SCAN": -74, "r²SCAN": -66}}}}], "levels": [{"transition": "(+2/+1)", "above_the_valence_band_eV": {"HSE06": 0.86, "DD-r²SCAN": 1.17, "r²SCAN": 0.54}, "growth_of_its_distance_from_the_valence_band_meV_per_GPa": {"HSE06": -5, "DD-r²SCAN": 0, "r²SCAN": -1}, "growth_of_its_distance_from_the_conduction_band_meV_per_GPa": {"HSE06": 5, "DD-r²SCAN": 8, "r²SCAN": 7}}, {"transition": "(+1/0)", "above_the_valence_band_eV": {"HSE06": 2.73, "DD-r²SCAN": 3.32, "r²SCAN": 1.96}, "growth_of_its_distance_from_the_valence_band_meV_per_GPa": {"HSE06": -3, "DD-r²SCAN": -2, "r²SCAN": -4}, "growth_of_its_distance_from_the_conduction_band_meV_per_GPa": {"HSE06": 3, "DD-r²SCAN": 10, "r²SCAN": 9}}], "agreement_of_the_methods": "Each of the defect's volumes and slopes has 3 methods. Of the 14 that aren't close to zero, they differ on the sign of 1 (the shift of (+2/+1) from the valence band), and their range is a median 5% of the largest size. They differ on the order of the charges' volumes.", "series_in_HSE06": {"hydrostatic_pressure": {"volume_change_%": [-1.5, 0.0, 1.5], "pressure_GPa": [3.05, 0.0, -3.16], "band_gap_eV": [5.732, 5.718, 5.723], "charge_+2": {"change_in_formation_energy_meV": [221, 0, -247], "the_same_at_the_conduction_band_meV": [249, 0, -237], "mean_distance_from_Lu_to_its_7_nearest_O_Å": [2.23, 2.24, 2.251], "mean_distance_from_Cu_to_its_4_nearest_O_Å": [1.806, 1.808, 1.811]}, "charge_+1": {"change_in_formation_energy_meV": [216, 0, -226], "the_same_at_the_conduction_band_meV": [230, 0, -221], "mean_distance_from_Cu_to_its_4_nearest_O_Å": [1.905, 1.909, 1.913], "mean_distance_from_Lu_to_its_7_nearest_O_Å": [2.231, 2.242, 2.254]}, "charge_0": {"change_in_formation_energy_meV": [212, 0, -212], "mean_distance_from_Lu_to_its_7_nearest_O_Å": [2.222, 2.233, 2.245], "mean_distance_from_Cu_to_its_3_nearest_O_Å": [1.95, 1.957, 1.965]}, "(+2/+1)_above_the_valence_band_eV": [0.856, 0.86, 0.882], "(+1/0)_above_the_valence_band_eV": [2.722, 2.739]}, "biaxial_strain_on_(0 0 1)": {"strain_%": [-2.0, -1.0, 0.0, 1.0, 2.0], "stress_GPa": [-8.91, -4.41, 0.0, 4.24, 8.28], "volume_change_per_unit_strain": 1.08, "band_gap_eV": [5.882, 5.782, 5.718, 5.67, 5.63], "rise_of_the_valence_top_beyond_its_mean_slope_meV": [-37, -8, 0, -7, -28], "charge_+2": {"change_in_formation_energy_meV": [414, 217, 0, -234, -481], "the_same_at_the_conduction_band_meV": [741, 345, 0, -330, -658], "mean_distance_from_Lu_to_its_7_nearest_O_Å": [2.222, 2.231, 2.24, 2.25, 2.26], "mean_distance_from_Cu_to_its_4_nearest_O_Å": [1.807, 1.808, 1.808, 1.809, 1.809]}, "charge_+1": {"change_in_formation_energy_meV": [432, 215, 0, -215, -429], "the_same_at_the_conduction_band_meV": [596, 279, 0, -263, -517], "mean_distance_from_Cu_to_its_4_nearest_O_Å": [1.91, 1.91, 1.909, 1.908, 1.907], "mean_distance_from_Lu_to_its_7_nearest_O_Å": [2.224, 2.233, 2.242, 2.252, 2.262]}, "charge_0": {"change_in_formation_energy_meV": [396, 200, 0, -201, -401], "mean_distance_from_Lu_to_its_7_nearest_O_Å": [2.217, 2.225, 2.233, 2.242, 2.251], "mean_distance_from_Cu_to_its_3_nearest_O_Å": [1.979, 1.963, 1.957, 1.957, 1.96]}, "(+2/+1)_above_the_valence_band_eV": [0.879, 0.858, 0.86, 0.879, 0.913]}, "uniaxial_stress_along_[1 0 0]": {"strain_%": [-1.0, 0.0, 1.0], "stress_GPa": [-2.48, 0.0, 2.59], "volume_change_per_unit_strain": 0.49, "band_gap_eV": [5.737, 5.718, 5.7], "charge_+2": {"change_in_formation_energy_meV": [94, 0, -102], "the_same_at_the_conduction_band_meV": [131, 0, -139], "mean_distance_from_Lu_to_its_7_nearest_O_Å": [2.238, 2.24, 2.243], "mean_distance_from_Cu_to_its_4_nearest_O_Å": [1.81, 1.808, 1.807]}, "charge_+1": {"change_in_formation_energy_meV": [97, 0, -101], "the_same_at_the_conduction_band_meV": [115, 0, -119], "mean_distance_from_Cu_to_its_4_nearest_O_Å": [1.911, 1.909, 1.906], "mean_distance_from_Lu_to_its_7_nearest_O_Å": [2.24, 2.242, 2.245]}, "charge_0": {"change_in_formation_energy_meV": [70, 0, -71], "mean_distance_from_Lu_to_its_7_nearest_O_Å": [2.231, 2.233, 2.236], "mean_distance_from_Cu_to_its_3_nearest_O_Å": [1.949, 1.957, 1.965]}, "(+2/+1)_above_the_valence_band_eV": [0.863, 0.86, 0.862]}}, "run_times": ["HSE06 relaxation and search for lower states of the perfect supercell, in the DFT code (144 atoms): 42 s on one H200.", "HSE06 relaxation and search for lower states, in the DFT code, 3 runs (145 atoms): 43 to 59 s each on one H100.", "HSE06 relaxations and searches for lower states under strain of the perfect supercell, in the DFT code, 2 runs (144 atoms): 76 to 92 s each on one H200.", "HSE06 relaxations and searches for lower states under strain of the perfect supercell, in the DFT code (144 atoms): 138 s on one H100.", "HSE06 relaxations and searches for lower states under strain, in the DFT code, 3 runs (145 atoms): 257 to 335 s each on one H100.", "DD-r²SCAN relaxation and search for lower states of the perfect supercell, in the DFT code (144 atoms): 56 s on one H200.", "DD-r²SCAN relaxation and search for lower states, in the DFT code, 3 runs (145 atoms): 57 to 73 s each on one H100.", "r²SCAN relaxation and search for lower states of the perfect supercell, in the DFT code (144 atoms): 178 s on 16 vCPUs (AMD EPYC).", "r²SCAN relaxation and search for lower states, in the DFT code, 3 runs (145 atoms): 344 to 525 s each on 16 vCPUs (Intel Xeon 6975P-C, Intel Xeon Platinum 8488C)."]}